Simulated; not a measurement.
{"formula": "LaRhPtGe2", "space_group": "P4/nmm", "property": "Bader charges", "method": {"name": "r²SCAN, with Bader's analysis of the density", "program": "our DFT code", "known_error": "In our tests on over 100 crystals, our DFT code's and VASP's mean charges of an element differed by 0.01 e in the median, and by about 0.3 e at most, in perchlorates, where our DFT code's match a calculation with all the electrons."}, "notes": ["Sites are numbered by element in the order of the structure's list, and are given only where an element's atoms differ by 0.05 e or more.", "A Bader charge is not an oxidation state: in a salt it's usually smaller, and in an alloy it also counts how the atoms share the space.", "Our own script averages the atoms' charges, and gives any maximum of the density on a bond between two like atoms of a non-metal or metalloid to those atoms.", "Electrons between the atoms, as in an electride, count as an atom's unless the density has a maximum there.", "The values leave out spin–orbit coupling."], "structure": {"origin_choice": 2, "cell": {"a": 4.311, "c": 10.227}, "sites": [["La", "2c", 0.25, 0.25, 0.2539], ["Rh", "2a", 0.75, 0.25, 0], ["Pt", "2c", 0.25, 0.25, 0.6289], ["Ge", "2b", 0.75, 0.25, 0.5], ["Ge", "2c", 0.25, 0.25, 0.8761]], "relaxed_in": "r²SCAN", "starting_structure": "a guess, made by putting other elements into another crystal's structure, and relaxing or resizing it with learned potentials"}, "values": {"mean_charges_e": {"La": 1.64, "Rh": -0.65, "Pt": -1.32, "Ge": 0.17}, "charges_of_unlike_sites_e": {"Ge1": 0.28, "Ge2": 0.05}, "mean_basin_volumes_Å3": {"La": 20.8, "Rh": 19.6, "Pt": 23.2, "Ge": 15.7}}, "ground_state": {"method": "r²SCAN", "program": "our DFT code", "energy_above_hull_meV_per_atom": 0, "magnetic_order": "none"}, "run_times": {"this_property": ["Our DFT code, r²SCAN single point with Bader charges (10 atoms, 486 k-points): 34 s on 4 vCPUs (AMD EPYC)."]}}